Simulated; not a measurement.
{"property": "energy of slip along a plane", "host": "TiAl", "host_structure": "L1₀", "slip": "slip by 1/6[1 1 -2] on (1 1 1)", "condition": "−3% of normal strain", "series": ["The slip by 1/6[1 1 -2] on (1 1 1) in L1₀ TiAl, by normal strain"], "definition": "It's the generalised stacking-fault energy: the excess over the perfect crystal, for each unit of area, as the crystal above a plane slips on that below. Its highest value is the unstable fault energy, and isn't a dislocation's Peierls barrier. On the straight path the atoms and the cell relax only along the normal. No atom relaxes along the vector, and the plane keeps its smallest cell, so a lower route may exist. The strain lies along the normal, with the plane's lattice held. Every functional's energy is at r²SCAN's constant normal stress, and counts the work done against that, which is most of the strain's effect, so their agreement on it says little.", "method": "r²SCAN, with plane waves and PAW, in a leaning periodic cell of 20 atoms with no vacuum, and one slip plane in its 22 Å. The learned potential PET-MAD mapped 77 shifts, up to 0.6 Å to either side of the straight path, in the unstrained neutral crystal. It found no route over 4% lower, and r²SCAN's top fell by under 2% when it was shaken and freed sideways. The plane waves faded out smoothly about a cutoff of 360 eV, with Gaussian smearing of 0.2 eV, and energies are taken to zero width. It was relaxed on 12×7×1 k-points, and its energy is on 20×11×2. The DFT code's search for lower electronic states ran on each final structure, and included magnetic ones. PBEsol, RPBE and LDA repeated the highest points and the end as single points on r²SCAN's structures, at 330, 330 and 330 eV. The structures were scaled by 0.994 for PBEsol, 1.012 for RPBE and 0.984 for LDA, which brings the pure host to that functional's own volume. There is no spin–orbit coupling, and no vibration or temperature. Neighbours are listed out to 3.43 Å, or to 1.22 times the nearest one's distance if that is more.", "known_errors": "The energy of slip hasn't been checked against measurements. Cells half as long again moved six curves' tops by 0.3% on average. A search on a wider grid, with about four times the points, found no lower unbroken path for any of 20 curves drawn at random. The effect of strain or of carriers hasn't been checked against measurements.", "geometry_r2SCAN": {"vector_in_the_printed_cells_ang": [0.0, -1.647, 0.0], "its_length_ang": 1.647, "gap_between_the_atomic_planes_ang": 2.243}, "straight_path": {"highest_energy_mJ_per_m2": {"r2SCAN": 428, "PBEsol": 404, "RPBE": 384, "LDA": 412}, "agreement": "The methods agree on the sign. They span 44, or 11% of their mean size.", "its_share_of_the_vector": 0.6, "steepest_slope_r2SCAN_GPa": 6.45, "curve_r2SCAN": {"share_of_the_vector": [0.1, 0.2, 0.3, 0.4, 0.5, 0.6, 0.7, 0.8, 0.9, 1.0], "energy_mJ_per_m2": [44.4, 136, 241, 336, 402, 428, 408, 347, 263, 192], "restoring_stress_GPa": [4.47, 6.25, 6.31, 5.07, 2.93, 0.23, -2.58, -4.74, -5.27, -3.14], "expansion_along_the_normal_ang": [0.01, 0.03, 0.06, 0.07, 0.08, 0.07, 0.05, 0.02, -0.01, -0.04], "shortest_distance_across_the_plane_ang": ["Al–Ti 2.75", "Ti–Al 2.74", "Ti–Al 2.73", "Al–Ti 2.74", "Al–Ti 2.74", "Al–Ti 2.74", "Al–Ti 2.74", "Ti–Al 2.74", "Al–Ti 2.74", "Ti–Al 2.76"]}, "at_the_highest_point_r2SCAN": {"on_the_coarser_mesh_mJ_per_m2": 410, "nearest_inequivalent_atoms": [{"element": "Ti", "height_ang": -3.39, "neighbours_ang": "1 Ti at 2.738, 2 Al at 2.764, 2 Al at 2.777, 1 Ti at 2.779, 2 Ti at 2.812, 4 Al at 2.843", "bader_charge_e": 0.74}, {"element": "Al", "height_ang": -3.36, "neighbours_ang": "1 Al at 2.705, 1 Al at 2.773, 2 Ti at 2.782, 2 Ti at 2.797, 2 Al at 2.812, 4 Ti at 2.843", "bader_charge_e": -0.66}, {"element": "Al", "height_ang": -1.18, "neighbours_ang": "1 Al at 2.705, 2 Ti at 2.743, 2 Ti at 2.764, 2 Al at 2.812, 4 Ti at 2.843, 1 Al at 3.367", "bader_charge_e": -0.82}, {"element": "Ti", "height_ang": -1.12, "neighbours_ang": "2 Al at 2.743, 1 Ti at 2.779, 2 Al at 2.782, 2 Ti at 2.812, 4 Al at 2.843, 1 Ti at 3.286", "bader_charge_e": 0.75}, {"element": "Ti", "height_ang": 1.18, "neighbours_ang": "2 Al at 2.743, 1 Ti at 2.779, 2 Al at 2.782, 2 Ti at 2.812, 4 Al at 2.843, 1 Ti at 3.286", "bader_charge_e": 0.75}], "cell_ang": [[2.812, 0.0, 0.0], [0.0, 4.941, 0.0], [0.0, -2.173, 22.5]], "atoms_ang": ["Ti 0.000 3.340 1.086", "Al 1.406 0.870 1.086", "Ti 0.000 1.739 3.325", "Al 1.406 4.210 3.330", "Ti 0.000 0.139 5.574", "Al 1.406 2.609 5.565", "Ti 0.000 3.479 7.795", "Al 1.406 1.008 7.829", "Ti 0.000 1.878 10.067", "Al 1.406 -0.592 10.010", "Ti 0.000 -0.711 12.362", "Al 1.406 1.760 12.419", "Ti 0.000 2.629 14.634", "Al 1.406 0.159 14.600", "Ti 0.000 1.029 16.855", "Al 1.406 -1.442 16.864", "Ti 0.000 -0.572 19.104", "Al 1.406 1.898 19.100", "Ti 0.000 2.768 21.343", "Al 1.406 0.298 21.343"]}}, "straight_path's_end": "It still bears a restoring stress of −3.1 GPa in r²SCAN, so it isn't at a minimum, and its energy would fall if it relaxed along the vector.", "energy_at_the_straight_path's_end_mJ_per_m2": {"r2SCAN": 192, "PBEsol": 163, "RPBE": 168, "LDA": 166}, "perfect_crystal_r2SCAN": {"space_group": "P4/mmm (123)", "unstrained_cell_to_which_the_indices_refer": {"a_ang": 3.977, "b_ang": 3.977, "c_ang": 4.062, "alpha": 90.0, "beta": 90.0, "gamma": 90.0}, "bulk_modulus_at_fixed_shape_and_sites_GPa": 121, "stress_xx_yy_zz_GPa_tension_positive": [-2.4, -1.0, -8.7], "atoms": [{"element": "Ti", "neighbours_ang": "2 Ti at 2.756, 4 Al at 2.786, 2 Ti at 2.812, 4 Al at 2.843", "bader_charge_e": 0.75}, {"element": "Al", "neighbours_ang": "2 Al at 2.756, 4 Ti at 2.786, 2 Al at 2.812, 4 Ti at 2.843", "bader_charge_e": -0.75}]}, "notes_on_the_results": {"doubts": ["For 10 of the structures r²SCAN's search found a state with moments on most atoms of an element, of up to 0.5 μB, and up to 1.1 meV an atom lower. The host isn't a magnet, so that was taken as the functional's error, and the state without spin is given."]}, "run_times": ["r²SCAN relaxation of the perfect crystal, in the DFT code (2 atoms): 26 s on 8 vCPUs (AMD EPYC).", "a search of paths of slip on the learned potential PET-MAD (12 atoms): 27 s on 16 vCPUs (AMD EPYC).", "r²SCAN single points of the perfect crystal, in the DFT code (20 atoms): 430 s on 8 vCPUs (Intel Xeon).", "r²SCAN relaxations and single points along a slip, in the DFT code, 2 runs (20 atoms): 1,731 to 12,784 s each on 16 vCPUs (Intel Xeon).", "PBEsol search for the perfect crystal's volume, in the DFT code (2 atoms): 9 s on 8 vCPUs (AMD EPYC).", "PBEsol single points on r²SCAN's structures, in the DFT code (20 atoms): 181 s on 16 vCPUs (Intel Xeon).", "RPBE search for the perfect crystal's volume, in the DFT code (2 atoms): 12 s on 8 vCPUs (AMD EPYC).", "RPBE single points on r²SCAN's structures, in the DFT code (20 atoms): 100 s on 16 vCPUs (Intel Xeon).", "LDA search for the perfect crystal's volume, in the DFT code (2 atoms): 6 s on 8 vCPUs (AMD EPYC).", "LDA single points on r²SCAN's structures, in the DFT code (20 atoms): 66 s on 16 vCPUs (AMD EPYC)."]}